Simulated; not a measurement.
{"series": "Wet etching by HF with H₃O⁺, with 3 further water molecules: Si–Si bonds of a centre with F in cages cut from silicon", "what_changes": "the site", "about": "These values are gathered from the members' own records, and the series may have further members that aren't given here. A pair of members is compared in the methods that have both. The methods disagree on it if two put it in opposite orders, each by more than any stated margin, and it's otherwise too close to tell if one is within that margin. Signs are counted likewise. A percentage is null where the mean size is within the margin. Agreement between methods doesn't show that they're right.", "quantities": [{"quantity": "the free-energy barrier at 25 °C, in kJ/mol, as the largest rise from the separate reactants, their complex or an intermediate", "methods_and_checks": ["Each cluster is a free molecule, whose name gives the bond that breaks after a dash, or as atoms 1 and 2 of its SMILES, and one step's rate isn't a film's etch rate. The functionals' values are def2-TZVPD single points by PySCF 2.15.1, in SMD water unless another continuum is named, on B3LYP-D4's structures, which a learned potential proposed, and with B3LYP-D4's vibrations. Any CCSD(T) is Psi4 1.11's DLPNO, with MP2's correction to the basis limit and ωB97M-V's solvation. The separate reactants are the cluster alone, and the etchant with its waters, each at 1 mol/L but for water, which is pure. Every method's barrier is along the path whose top is the lowest found by ωB97M-V, though it may start from a minimum beside that path, and every method's highest free energy is on that same path, which needn't be the lowest by the other methods. These calculations missed their check against measurements. ωB97M-V's barriers are 13 kJ/mol (17%) off on average for molecules in water, and order 49 of 53 clearly different pairs rightly, but its differences are about as far off as the measured ones are large. Against films' etch rates it's 27 kJ/mol (30%) off for Si, Ge and their compounds, and 44 (54%) too low for metals' oxides. It orders only 24 of 35 clear pairs of films rightly, and wrongly makes nitride faster than silica in dilute HF, and Ge slower than Si in H₂O₂.", "The etchant's parts start together, and the cost of bringing them together from a dilute bath is left out."], "members": [{"member": "SiF–Si at a corner of a ten-atom cage cut from silicon and capped with H, as on a (111) face", "note": "Associative. Its zero leaves out the coming together of HF and H₃O⁺ from a dilute bath, whose free energy is +21 kJ/mol by ωB97M-V at 1 mol/L, from three waters round each.", "ωB97M-V": 120.7, "PBE0-D3(BJ)": 131.1, "r²SCAN-D4": 127.4, "LC-ωPBE-D3(BJ)": 144.2, "ωB97M-V in C-PCM": 145.9}, {"member": "SiF₂–Si on an edge of a ten-atom cage cut from silicon and capped with H, as on a (100) face", "note": "Associative. Its zero leaves out the coming together of HF and H₃O⁺ from a dilute bath, whose free energy is +21 kJ/mol by ωB97M-V at 1 mol/L, from three waters round each. Its record lists a doubt.", "ωB97M-V": 93.1, "PBE0-D3(BJ)": 105.2, "r²SCAN-D4": 99.4, "LC-ωPBE-D3(BJ)": 120.6, "ωB97M-V in C-PCM": 127.5}], "agreement": {"margin": 4.0, "all methods": {"on_each_member's_sign": {"agree": 2, "disagree": 0}, "on_each_pair's_order": {"agree": 1, "disagree": 0}}, "PBE0-D3(BJ) against ωB97M-V": {"on_each_member's_sign": {"agree": 2, "disagree": 0}, "on_each_pair's_order": {"agree": 1, "disagree": 0}, "mean_difference": 11.2, "mean_absolute_difference_as_percent_of_the_mean_size": 10.5, "mean_absolute_difference_in_changes_between_members_as_percent_of_their_mean_size": 6.2}, "r²SCAN-D4 against ωB97M-V": {"on_each_member's_sign": {"agree": 2, "disagree": 0}, "on_each_pair's_order": {"agree": 1, "disagree": 0}, "mean_difference": 6.5, "mean_absolute_difference_as_percent_of_the_mean_size": 6.1, "mean_absolute_difference_in_changes_between_members_as_percent_of_their_mean_size": 1.4}, "LC-ωPBE-D3(BJ) against ωB97M-V": {"on_each_member's_sign": {"agree": 2, "disagree": 0}, "on_each_pair's_order": {"agree": 1, "disagree": 0}, "mean_difference": 25.5, "mean_absolute_difference_as_percent_of_the_mean_size": 23.9, "mean_absolute_difference_in_changes_between_members_as_percent_of_their_mean_size": 14.5}, "ωB97M-V in C-PCM against ωB97M-V": {"on_each_member's_sign": {"agree": 2, "disagree": 0}, "on_each_pair's_order": {"agree": 1, "disagree": 0}, "mean_difference": 29.8, "mean_absolute_difference_as_percent_of_the_mean_size": 27.9, "mean_absolute_difference_in_changes_between_members_as_percent_of_their_mean_size": 33.3}}}, {"quantity": "the path's highest free energy above the separate reactants at 25 °C, in kJ/mol", "methods_and_checks": ["Each cluster is a free molecule, whose name gives the bond that breaks after a dash, or as atoms 1 and 2 of its SMILES, and one step's rate isn't a film's etch rate. The functionals' values are def2-TZVPD single points by PySCF 2.15.1, in SMD water unless another continuum is named, on B3LYP-D4's structures, which a learned potential proposed, and with B3LYP-D4's vibrations. Any CCSD(T) is Psi4 1.11's DLPNO, with MP2's correction to the basis limit and ωB97M-V's solvation. The separate reactants are the cluster alone, and the etchant with its waters, each at 1 mol/L but for water, which is pure. Every method's barrier is along the path whose top is the lowest found by ωB97M-V, though it may start from a minimum beside that path, and every method's highest free energy is on that same path, which needn't be the lowest by the other methods. These calculations missed their check against measurements. ωB97M-V's barriers are 13 kJ/mol (17%) off on average for molecules in water, and order 49 of 53 clearly different pairs rightly, but its differences are about as far off as the measured ones are large. Against films' etch rates it's 27 kJ/mol (30%) off for Si, Ge and their compounds, and 44 (54%) too low for metals' oxides. It orders only 24 of 35 clear pairs of films rightly, and wrongly makes nitride faster than silica in dilute HF, and Ge slower than Si in H₂O₂.", "The etchant's parts start together, and the cost of bringing them together from a dilute bath is left out."], "members": [{"member": "SiF–Si at a corner of a ten-atom cage cut from silicon and capped with H, as on a (111) face", "ωB97M-V": 120.7, "PBE0-D3(BJ)": 131.1, "r²SCAN-D4": 127.4, "LC-ωPBE-D3(BJ)": 144.2, "ωB97M-V in C-PCM": 145.9}, {"member": "SiF₂–Si on an edge of a ten-atom cage cut from silicon and capped with H, as on a (100) face", "ωB97M-V": 93.1, "PBE0-D3(BJ)": 105.2, "r²SCAN-D4": 99.4, "LC-ωPBE-D3(BJ)": 120.6, "ωB97M-V in C-PCM": 127.5}], "agreement": {"margin": 4.0, "all methods": {"on_each_member's_sign": {"agree": 2, "disagree": 0}, "on_each_pair's_order": {"agree": 1, "disagree": 0}}, "PBE0-D3(BJ) against ωB97M-V": {"on_each_member's_sign": {"agree": 2, "disagree": 0}, "on_each_pair's_order": {"agree": 1, "disagree": 0}, "mean_difference": 11.2, "mean_absolute_difference_as_percent_of_the_mean_size": 10.5, "mean_absolute_difference_in_changes_between_members_as_percent_of_their_mean_size": 6.2}, "r²SCAN-D4 against ωB97M-V": {"on_each_member's_sign": {"agree": 2, "disagree": 0}, "on_each_pair's_order": {"agree": 1, "disagree": 0}, "mean_difference": 6.5, "mean_absolute_difference_as_percent_of_the_mean_size": 6.1, "mean_absolute_difference_in_changes_between_members_as_percent_of_their_mean_size": 1.4}, "LC-ωPBE-D3(BJ) against ωB97M-V": {"on_each_member's_sign": {"agree": 2, "disagree": 0}, "on_each_pair's_order": {"agree": 1, "disagree": 0}, "mean_difference": 25.5, "mean_absolute_difference_as_percent_of_the_mean_size": 23.9, "mean_absolute_difference_in_changes_between_members_as_percent_of_their_mean_size": 14.5}, "ωB97M-V in C-PCM against ωB97M-V": {"on_each_member's_sign": {"agree": 2, "disagree": 0}, "on_each_pair's_order": {"agree": 1, "disagree": 0}, "mean_difference": 29.8, "mean_absolute_difference_as_percent_of_the_mean_size": 27.9, "mean_absolute_difference_in_changes_between_members_as_percent_of_their_mean_size": 33.3}}}]}